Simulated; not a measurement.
{"what": "One Ar atom of 25 eV hits α-cristobalite SiO₂(101) with 4.9 OCH₃ per nm², along the normal, as an ion from a plasma would", "aimed_at": "point 1 of an evenly scattered sequence", "series": "Other records change one of the energy, the projectile, the angle, the aim and the surface.", "method": "Born–Oppenheimer dynamics on r²SCAN forces from plane-wave PAW DFT in VASP, at a cutoff of 400 eV, with the PAW files O_GW_new, Si_GW, H_GW, C_GW_new and Ar_GW, the Γ point, Gaussian smearing of 0.08 eV and no dipole correction. Our script moved the atoms by velocity Verlet, with a varying time step. The slab was relaxed in r²SCAN, to forces of 0.04 eV/Å, and starts at rest, with no thermal or zero-point motion. The Ar arrives as a neutral atom with 25 eV far from the surface, and stands for an ion that has been neutralised on its way in. The atoms at the slab's back are on weak springs, with friction and a mass of at least 16 daltons, so that they take up the shock as a deep solid would. Atoms over 5.1 Å to the side of the first contact have a weaker friction, which takes up what would have spread sideways, unless the projectile has touched them or they're off their sites. Spin-polarised states are tried as atoms come loose. They're also tried every 70 steps while a bond is broken. If a trial's state is lower, and the atom or group that gains the moment is loose, that gets the difference back as motion, having been pulled back by too high a state. Otherwise the difference is lost. Whatever comes clear of the slab is taken out of the cell, and its energy is corrected for the rest of its way by calculating it and the slab apart. The run ends 60 fs after the last atom had 1 eV or was on its way out, or at a limit of time or steps. It goes on for up to 510 fs after the hardest collision while a halogen, or a projectile heavier than He, is driven in and most of the energy is potential, since it may then rebound. If a bond has changed, an atom other than H is over 2 Å from its place, or the slab has gained or lost an atom, it's then relaxed with its back held, which is a sudden quench.", "surface": "The slab was cut from the bulk crystal, with two sheets of tetrahedra. Its lowest layers are held at the bulk's places, and their cut bonds are capped with H. Its top was annealed with the learned potential PET-MAD-S 1.6, and r²SCAN+rVV10 then chose among several forms. The cell is Si₃₂C₈O₆₄H₃₂, over 163 Å², and 10.1 Å thick. Here only 40 atoms count as its back, and the rest are free.", "known_errors": "This is one trajectory, and no yield or mean. The first collision changes smoothly with the aim and the energy, but what leaves and what damage stays can change wholly with a shift of a few tenths of an Å, as a real surface's vibrations would bring. The surface is undamaged, where one under a plasma is soon disordered. The electrons stay in their ground state, so an ion's neutralisation energy and any heating of the electrons are left out. Along the part of its path that lies no more than 1 Å outside the slab, Lindhard and Scharff's formula puts the projectile's loss to them at 2.5 eV (10% of its energy), which is only a rough guide for so slow an atom, and ignores the slab's gap, which should lessen it. The usual cells' sizes and frictions were tested with the learned potential NEP89 and a ZBL repulsion, on 780 impacts of Ar at 25 to 75 eV on 13 surfaces, against cells of about 800 to 1,500 atoms, which for the amorphous ones were wider but no deeper. The projectile's fate was the same in 97%, and the energy that it kept differed by a mean 0.4% of the impact's. Where either cell lost an atom off its top, both lost as many in about 70%. The counts of broken bonds differed by 28% of their mean. This sort of impact hasn't been checked against measurements.", "doubts": ["Some of these results are doubtful; see the notes after them."], "depths": "Depths count down from the host's top, which is the highest atom of its own elements in the slab at rest, outside any loose molecule, and are negative above that. Bonds are judged by distance.", "first_atoms_near_the_line_of_flight_in_r²SCAN": [{"atom": "H", "depth_Å": -1.86, "off_the_line_by_Å": 2.0, "bonded_to": "1 C", "its_shortest_bond_Å": 1.1, "Bader_charge_e": 0.08}, {"atom": "H", "depth_Å": -0.63, "off_the_line_by_Å": 1.51, "bonded_to": "1 C", "its_shortest_bond_Å": 1.1, "Bader_charge_e": 0.11}, {"atom": "O", "depth_Å": 0.47, "off_the_line_by_Å": 1.97, "bonded_to": "1 Si and 1 C", "its_shortest_bond_Å": 1.42, "Bader_charge_e": -1.38}, {"atom": "O", "depth_Å": 2.1, "off_the_line_by_Å": 1.9, "bonded_to": "2 Si", "its_shortest_bond_Å": 1.62, "Bader_charge_e": -1.62}], "outcome_in_r²SCAN": "The Ar is still trapped at the end, and once relaxed lies 3.5 Å beneath the host's top, 2.58 Å from the nearest O. Nothing leaves within 312 fs. Once relaxed, atoms of the slab that have moved by over 1 Å: 11 H (the deepest began 0.5 Å above the host's top), of which 9 took a like atom's place (9 with no change of bonds, as when a group turns). The furthest move is 2.20 Å. Bonds between its remaining atoms that are broken: none. New ones: none.", "the_trajectory_in_r²SCAN": {"fs": 312, "steps": 223, "the_projectile's_greatest_depth_Å": 4.81, "its_closest_approaches_Å": {"C": 2.51, "H": 1.79, "O": 1.96, "Si": 1.92}, "greatest_kinetic_energy_of_one_of_the_slab's_atoms_eV": {"Si": {"in_the_trajectory": 0.61, "from_a_head-on_collision_of_two_free_atoms": 24.24}, "O": {"in_the_trajectory": 2.23, "from_a_head-on_collision_of_two_free_atoms": 20.42}, "C": {"in_the_trajectory": 0.57, "from_a_head-on_collision_of_two_free_atoms": 17.77}, "H": {"in_the_trajectory": 0.65, "from_a_head-on_collision_of_two_free_atoms": 2.4}}, "where_the_energy_is_at_the_end_eV": {"the_motion_of_all_that_left": 0.0, "the_motion_of_all_that_stayed": 4.95, "potential_energy": 4.97, "taken_up_by_friction": 15.79, "lost_by_the_total's_error": -0.72}, "some_steps": {"columns": ["fs", "the projectile's depth, Å", "its kinetic energy, eV", "its nearest atom, Å", "the slab's kinetic energy, eV", "the potential energy, eV"], "rows": [[1.2, -4.08, 25.01, "H 2.99", 0.0, -0.01], [7.1, -3.43, 24.96, "H 2.55", 0.0, 0.03], [13.0, -2.78, 24.7, "H 2.24", 0.01, 0.27], [19.0, -2.14, 24.05, "H 2.16", 0.09, 0.82], [25.0, -1.5, 22.9, "H 1.87", 0.37, 1.68], [31.1, -0.86, 21.45, "H 1.80", 0.92, 2.56], [37.5, -0.23, 20.02, "H 2.04", 1.97, 2.92], [44.0, 0.41, 19.09, "O 2.16", 2.97, 2.85], [66.1, 2.33, 12.2, "O 2.19", 5.74, 6.99], [93.0, 4.27, 7.53, "O 1.96", 6.58, 10.66], [103.2, 4.7, 2.13, "Si 1.94", 9.43, 12.77], [171.6, 3.76, 1.03, "O 2.55", 5.8, 8.77], [292.7, 4.11, 0.16, "O 2.72", 4.41, 5.95]]}}, "the_hardest_collision": {"about": "The step with the greatest force on the projectile, before anything had left. Its potential energy counts from the slab at rest and the projectile far away, and is a single point in each method on r²SCAN's structures.", "fs": 103.2, "depth_Å": 4.7, "nearest_atom": "Si", "distance_Å": 1.94, "r²SCAN_force_eV_per_Å": 14.1, "the_projectile's_kinetic_energy_eV": 2.13, "potential_energy_eV": {"r²SCAN": 12.81, "r²SCAN+rVV10": 12.51, "PBEsol": 11.73, "RPBE": 13.27}, "the_methods'_spread": "1.54 eV, which is 6% of the impact's energy"}, "afterwards": {"about": "The slab was relaxed in r²SCAN to forces of 0.07 eV/Å, which can leave a few tenths of an eV of strain. The lasting energy is that of this slab over the untouched slab's and the free projectile's. The other methods' are single points on r²SCAN's structures.", "lasting_energy_eV (negative is downhill)": {"r²SCAN": 2.21, "r²SCAN+rVV10": 2.03, "PBEsol": 2.08, "RPBE": 3.0}, "methods_on_its_sign": "they agree", "starting_places_with_no_like_atom_within_1_Å": "2 H", "the_projectile's_place": "-0.15 0.55 -3.53", "the_furthest_moves_of_over_1_Å": ["H from -6.18 4.56 1.56 to -7.73 3.38 0.54", "H from -5.23 3.38 0.63 to -6.80 4.54 1.53", "H from -1.49 0.21 0.63 to -2.21 2.10 1.27", "H from -3.25 -0.06 0.88 to -1.58 0.56 0.65", "H from -3.39 -5.86 0.52 to -2.53 -4.69 0.53", "H from -2.69 -4.26 0.88 to -3.54 -4.02 1.83", "H from -1.71 3.65 0.52 to -0.98 4.53 0.62", "H from -4.05 -4.88 1.86 to -3.79 -5.70 1.28", "H from -1.02 5.26 0.87 to -1.30 6.13 1.35", "H from -2.45 1.39 1.56 to -3.08 0.58 1.62"]}, "starting_structure": {"about": "36 atoms at and beneath the first contact, relaxed in r²SCAN. All places are in Cartesian Å, with x and y from the aim, and z from the host's top. The line of flight crosses x = y = 0 at z = 3.81.", "cell": [[12.857, 0.0, 0.0], [-2.052, 12.692, 0.0], [0.0, 0.0, 24.1]], "r²SCAN_gap_on_these_k-points_eV": 6.24, "atoms": ["H 1.36 1.47 1.86", "H 1.25 -1.78 1.55", "H -2.45 1.39 1.56", "H -3.25 -0.06 0.88", "H 2.71 2.09 0.88", "H 0.46 -3.22 0.86", "C 1.78 1.50 0.85", "C -2.47 0.70 0.71", "C 1.25 -2.47 0.70", "H -1.49 0.21 0.63", "H 2.22 -2.97 0.63", "H 2.01 0.48 0.52", "H -1.71 3.65 0.52", "O 0.81 2.10 0.00", "O 4.54 -1.07 0.00", "O -2.74 1.47 -0.46", "O 1.00 -1.69 -0.47", "O -2.99 -2.72 -1.46", "O 2.41 3.62 -1.46", "Si 1.10 2.66 -1.49", "O -0.21 3.50 -1.92", "O 3.52 0.33 -1.92", "Si 0.96 -2.27 -1.98", "Si -2.78 0.90 -1.98", "O -1.85 -0.42 -2.10", "O 1.88 -3.60 -2.10", "O -0.54 -2.67 -2.47", "O -4.27 0.50 -2.47", "Si -2.01 -1.98 -2.51", "O 1.30 1.49 -2.60", "O -2.20 2.05 -2.94", "O 1.53 -1.12 -2.95", "Si 2.31 0.29 -2.99", "Si -1.42 3.46 -2.99", "O -2.67 -2.13 -3.99", "O 2.85 0.52 -4.50"]}, "notes_on_the_results": {"doubts": ["The total energy rose by up to 0.72 eV (3% of the impact's energy)."]}, "run_times": ["r²SCAN relaxation in VASP (136 atoms): 2,363 s on 32 vCPUs (Intel Xeon).", "single points of a free atom or molecule in VASP, in several spin states (r²SCAN) (1 atoms): 32 s on 16 vCPUs (AMD EPYC).", "a leg of a r²SCAN trajectory in VASP, 2 runs (137 atoms): 1,394 to 7,253 s each on 32 vCPUs (Intel Xeon).", "r²SCAN relaxation in VASP, after an impact (137 atoms): 2,089 s on 32 vCPUs (Intel Xeon).", "single points in VASP (r²SCAN, r²SCAN+rVV10, PBEsol, RPBE), 3 runs (136 to 137 atoms): 281 to 368 s each on 32 vCPUs (AMD EPYC, Intel Xeon).", "single points of a free atom or molecule in VASP, in several spin states (r²SCAN, r²SCAN+rVV10, PBEsol, RPBE) (1 atoms): 54 s on 16 vCPUs (AMD EPYC).", "r²SCAN single point in VASP, with Bader's charges by critic2 (136 atoms): 143 s on 32 vCPUs (AMD EPYC)."]}